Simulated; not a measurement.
{"formula": "Ba2Cu2AlF12", "space_group": "P-1", "property": "phonon spectrum", "method": {"name": "harmonic phonons by finite displacements in r²SCAN", "program": "The DFT code for the forces and phonopy 4.13 for the interpolation, with our own scripts for the force constants and sums", "known_error": "In our tests of r²SCAN on magnetic insulators, mostly with a U, the highest optical frequency at Γ, without any longitudinal shift, was typically 1% from the measured one and at worst 35% (17 crystals), and the entropy, which lacks the spins' part, up to 22% too low (4)."}, "notes": ["The force constants are from frozen waves at 12 distinct wavevectors, on a superlattice that is at least 13 Å across.", "The k-mesh stands for a supercell 39 Å across, and not the 48 or more that we aim at in a metal, to keep within our limits on one calculation's memory and time.", "The sums over the modes are given whether or not the crystal survives to each temperature, and leave out anharmonicity, thermal expansion and the spins' part.", "An instability between the calculated wavevectors could be missed, as could a weak one to a uniform strain.", "The Debye temperature is that of a Debye spectrum with the same mean frequency, and can lie far from the usual one, which rests on the sound waves.", "The dispersion's lines are in the reciprocal axes of the conventional cell, and run from Γ up to the wave that doubles the primitive cell. A point with * is interpolated, which is least sure for the lowest branches, and can make a real mode imaginary. Without the LO–TO splitting, its longitudinal modes may be too low at ζ = 0, and any interpolated point is less sure.", "Wavevectors q are in the reciprocal axes of the conventional cell.", "The remaining notes are on the crystal's structure and ground state.", "r²SCAN can choose the wrong magnetic order, or give one to a crystal that really has none."], "caution": "Some of these results are doubtful; see the notes after them.", "values": {"has_imaginary_modes": false, "highest_frequency_cm-1": 673, "optical_frequencies_at_gamma_cm-1": [76, 83, 89, 92, 96, 108, 116, 142, 144, 150, 151, 156, 173, 175, 179, 186, 200, 202, 212, 216, 226, 239, 253, 256, 263, 266, 273, 298, 305, 315, 326, 336, 344, 357, 373, 396, 417, 423, 435, 440, 450, 484, 519, 526, 531, 533, 581, 638], "frequencies_at_zone_boundary_cm-1": {"q = (0, 1/2, 0)": [51, 58, 63, 74, 79, 93, 96, 106, 112, 113, 131, 137, 137, 144, 153, 166, 169, 180, 186, 198, 214, 215, 218, 226, 235, 245, 256, 263, 275, 282, 297, 305, 311, 322, 337, 355, 365, 370, 398, 405, 419, 423, 445, 450, 460, 524, 529, 534, 539, 580, 667], "q = (1/2, 1/2, 1/2)": [52, 64, 78, 80, 88, 94, 98, 112, 114, 119, 131, 142, 144, 154, 154, 160, 178, 181, 187, 190, 216, 220, 228, 238, 243, 246, 253, 269, 277, 279, 292, 296, 303, 312, 337, 358, 360, 376, 380, 409, 431, 433, 441, 457, 461, 516, 537, 540, 543, 568, 653], "q = (0, 0, 1/2)": [52, 60, 68, 74, 74, 88, 98, 105, 116, 116, 124, 127, 139, 152, 153, 173, 177, 178, 183, 202, 210, 212, 216, 229, 236, 237, 255, 270, 278, 282, 296, 309, 311, 321, 330, 356, 359, 374, 396, 406, 423, 426, 438, 454, 465, 528, 532, 542, 548, 577, 638], "q = (0, 1/2, 1/2)": [56, 59, 64, 65, 80, 86, 105, 109, 113, 126, 130, 131, 134, 155, 156, 164, 173, 176, 187, 195, 204, 207, 230, 233, 241, 255, 258, 261, 267, 268, 300, 302, 308, 330, 334, 341, 356, 374, 400, 416, 420, 434, 438, 448, 462, 515, 525, 531, 554, 577, 673], "q = (1/2, 0, 1/2)": [57, 66, 69, 82, 86, 98, 101, 108, 111, 123, 124, 137, 147, 160, 163, 172, 173, 178, 186, 197, 201, 207, 214, 235, 251, 256, 262, 268, 273, 279, 296, 303, 312, 319, 339, 346, 351, 373, 377, 427, 434, 435, 437, 458, 472, 522, 526, 532, 538, 570, 639], "q = (1/2, 1/2, 0)": [57, 59, 71, 81, 84, 103, 105, 105, 114, 115, 128, 137, 142, 163, 168, 172, 175, 186, 188, 192, 201, 204, 214, 240, 246, 254, 256, 266, 276, 278, 296, 303, 309, 323, 343, 346, 354, 372, 380, 414, 431, 432, 446, 451, 464, 522, 532, 533, 535, 570, 654], "q = (1/2, 0, 0)": [64, 75, 76, 81, 84, 93, 115, 116, 121, 121, 131, 136, 143, 150, 152, 160, 169, 179, 187, 190, 207, 216, 227, 237, 243, 251, 255, 276, 276, 290, 290, 296, 300, 306, 333, 359, 359, 376, 384, 426, 429, 435, 447, 453, 460, 527, 528, 538, 540, 567, 639]}, "dispersion_cm-1": {"(ζ, 0, 0)": {"ζ = 0": [0, 0, 0, 76, 83, 89, 92, 96, 108, 116, 142, 143, 150, 151, 156, 173, 175, 179, 186, 200, 202, 211, 216, 226, 239, 253, 256, 263, 266, 273, 298, 305, 315, 326, 336, 344, 357, 373, 397, 417, 423, 435, 440, 450, 484, 519, 526, 531, 533, 581, 638], "ζ = 1/4*": [44, 47, 66, 74, 87, 92, 96, 107, 117, 122, 135, 141, 148, 151, 155, 158, 170, 182, 193, 195, 207, 211, 217, 233, 239, 256, 260, 268, 270, 277, 295, 300, 313, 315, 325, 356, 361, 376, 387, 421, 426, 434, 446, 449, 474, 524, 528, 533, 535, 574, 639], "ζ = 1/2": [64, 75, 76, 81, 84, 93, 115, 116, 121, 121, 131, 136, 143, 150, 152, 160, 169, 179, 187, 190, 207, 216, 227, 237, 243, 251, 255, 276, 276, 290, 290, 296, 300, 306, 333, 359, 359, 376, 384, 426, 429, 435, 447, 453, 460, 527, 528, 538, 540, 567, 639]}, "(0, ζ, 0)": {"ζ = 0": [0, 0, 0, 76, 83, 89, 92, 96, 108, 116, 142, 143, 150, 151, 156, 173, 175, 179, 186, 200, 202, 211, 216, 226, 239, 253, 256, 263, 266, 273, 298, 305, 315, 326, 336, 344, 357, 373, 397, 417, 423, 435, 440, 450, 484, 519, 526, 531, 533, 581, 638], "ζ = 1/4*": [33, 33, 61, 73, 81, 85, 96, 98, 110, 115, 137, 141, 146, 146, 158, 163, 174, 178, 189, 200, 204, 212, 220, 230, 233, 247, 259, 266, 272, 277, 296, 307, 310, 323, 332, 355, 359, 371, 398, 412, 423, 426, 442, 453, 469, 524, 527, 532, 536, 580, 653], "ζ = 1/2": [51, 58, 63, 74, 79, 93, 96, 106, 112, 113, 131, 137, 137, 144, 153, 166, 169, 180, 186, 198, 214, 215, 218, 226, 235, 245, 256, 263, 275, 282, 297, 305, 311, 322, 337, 355, 365, 370, 398, 405, 419, 423, 445, 450, 460, 524, 529, 534, 539, 580, 667]}, "(0, 0, ζ)": {"ζ = 0": [0, 0, 0, 76, 83, 89, 92, 96, 108, 116, 142, 143, 150, 151, 156, 173, 175, 179, 186, 200, 202, 211, 216, 226, 239, 253, 256, 263, 266, 273, 298, 305, 315, 326, 336, 344, 357, 373, 397, 417, 423, 435, 440, 450, 484, 519, 526, 531, 533, 581, 638], "ζ = 1/4*": [33, 36, 47, 74, 82, 87, 99, 99, 108, 117, 130, 138, 146, 153, 158, 168, 174, 180, 187, 204, 205, 209, 216, 230, 232, 244, 258, 268, 272, 279, 296, 307, 313, 322, 330, 355, 357, 373, 395, 414, 424, 428, 443, 446, 476, 525, 529, 535, 541, 579, 638], "ζ = 1/2": [52, 60, 68, 74, 74, 88, 98, 105, 116, 116, 124, 127, 139, 152, 153, 173, 177, 178, 183, 202, 210, 212, 216, 229, 236, 237, 255, 270, 278, 282, 296, 309, 311, 321, 330, 356, 359, 374, 396, 406, 423, 426, 438, 454, 465, 528, 532, 542, 548, 577, 638]}}, "density_of_states": {"bin_width_cm-1": 40, "percent_of_modes": [1, 7, 11, 10, 10, 9, 10, 8, 6, 5, 6, 5, 1, 7, 2, 0, 2]}, "mean_frequency_cm-1": 273, "mean_frequency_by_element_cm-1": {"Ba": 89, "Cu": 251, "Al": 444, "F": 294}, "debye_temperature_of_the_mean_frequency_K": 524, "widest_gap_cm-1": 57, "branch_groups": [{"branches": 45, "range_cm-1": [0, 484], "kinetic_energy_percent": {"F": 72, "Ba": 13, "Cu": 12}}, {"branches": 4, "range_cm-1": [515, 555], "kinetic_energy_percent": {"F": 59, "Al": 24, "Cu": 17}}, {"branches": 1, "range_cm-1": [567, 581], "kinetic_energy_percent": {"F": 97}}, {"branches": 1, "range_cm-1": [638, 673], "kinetic_energy_percent": {"Al": 59, "F": 40}}], "zero_point_energy_meV_per_atom": 50.8, "vibrational_free_energy_meV_per_atom": {"50 K": 51, "100 K": 48, "200 K": 36, "298 K": 14, "600 K": -91, "1000 K": -287}, "vibrational_entropy_J_per_K_mol_atoms": {"50 K": 2.1, "100 K": 7.1, "200 K": 17.0, "298 K": 24.8, "600 K": 40.7, "1000 K": 53.1}, "isochoric_heat_capacity_J_per_K_mol_atoms": {"50 K": 4.3, "100 K": 10.5, "200 K": 17.9, "298 K": 21.1, "600 K": 23.8, "1000 K": 24.5}, "isochoric_specific_heat_at_298_K_J_per_g_K": 0.545, "mean_on_site_force_constant_N_per_m": {"Ba": 77, "Cu": 316, "Al": 361, "F": 117}, "rms_displacement_along_one_axis_at_298_K_Å": {"Ba": 0.101, "Cu": 0.083, "Al": 0.082, "F": 0.11}, "rms_displacement_along_one_axis_at_0_K_Å": {"Ba": 0.04, "Cu": 0.04, "Al": 0.045, "F": 0.063}, "rms_displacement_by_axis_at_298_K_Å": {"Ba": {"a": 0.111, "b": 0.09, "c": 0.1}, "Cu": {"a": 0.087, "b": 0.081, "c": 0.082}, "Al": {"a": 0.077, "b": 0.081, "c": 0.085}, "F": {"a": 0.112, "b": 0.108, "c": 0.108}}}, "structure": {"cell": {"a": 5.196, "b": 6.824, "c": 7.37, "alpha": 64.43, "beta": 70.61, "gamma": 73.6}, "sites": [["Ba", "2i", 0.2027, 0.2957, 0.2628], ["Cu", "2i", 0.4482, 0.7264, 0.3274], ["Al", "1a", 0, 0, 0], ["F", "2i", 0.0454, 0.7296, 0.0056], ["F", "2i", 0.1007, 0.8937, 0.2454], ["F", "2i", 0.2544, 0.4689, 0.5372], ["F", "2i", 0.323, 0.8526, 0.528], ["F", "2i", 0.3597, 1.0179, 0.8553], ["F", "2i", 0.4569, 0.4111, 0.8596]], "relaxed_in": "r²SCAN", "starting_structure": "a guess, made by putting other elements into another crystal's structure, and relaxing or resizing it with learned potentials"}, "ground_state": {"method": "r²SCAN", "program": "dft", "energy_above_hull_meV_per_atom": 0, "magnetic_order": "antiferromagnetic", "kind_of_order_is_decided_in_this_method": false}, "notes_on_the_results": {"notes": ["With so small a gap the electrons are smeared by 0.15 eV, as a metal's are, which can put some of them across it.", "The band gap in r²SCAN is too small for Born charges, so the LO–TO splitting is left out near Γ, and the top of each band of modes may be too low. So may the highest frequency, and any gap between the bands may be too wide or not be real.", "The zone's boundary is listed only where a wave doubles the cell. The softest mode there has 69% of its kinetic energy on Ba, 20% on F and 12% on Cu, and moves the atoms mostly along c. Ba moves furthest.", "The forces are those of its calculated antiferromagnetic order at 0 K.", "The remaining notes are on the crystal's structure and ground state.", "The magnetic order is undecided, since the lowest states are too close to rank with confidence.", "Without a U, the gap in r²SCAN of a compound with moments on an open d shell can be several times too narrow."]}, "run_times": {"this_property": ["r²SCAN single point, 321 runs (spin-polarised): from 60 s (34 atoms, 128 k-points) to 13 min (136 atoms, 32 k-points) on 16 vCPUs, summing to 20 h.", "r²SCAN single point, 27 runs (136 atoms, 32 k-points, spin-polarised): 3.5 to 7.4 min each on 32 vCPUs (Intel Xeon), summing to 2.4 h.", "phonopy, phonon spectrum and thermal properties from given force constants (17 atoms): 3 s on 4 vCPUs (Intel Xeon).", "phonopy, phonon density of states from given force constants (17 atoms): 2 s on 4 vCPUs (Intel Xeon).", "phonopy, phonon dispersion from given force constants (17 atoms): 2 s on 4 vCPUs (Intel Xeon).", "Together these used 397 vCPU-hours."]}}